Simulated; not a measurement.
{"material": "amorphous Ge₂₇Se₇₃", "family": "chalcogenide glasses", "design": {"Ge": 27, "As": 0, "Sb": 0, "Si": 0, "Ga": 0, "chalcogens": {"Se": 100}}, "nominal_atomic_percent": {"Ge": 27, "Se": 73.0}, "method": "One small cell of this glass, which a learned potential quenched from the melt. r²SCAN-D3 in the DFT code relaxed the atoms without spin, in a cell whose volume the potential had set, and HSE06 was run on the result. A gap lies between a cell's highest filled and lowest empty levels at Γ. The gap without tail states leaves about four orbitals per hundred atoms out of each band. The formation energy is from the elements' crystals, with no correction. The quench is many orders of magnitude faster than any real melt's, and the glass has no hydrogen or pores, so a deposited film may be denser or lighter. This composition may crystallise or unmix when it is really melted. In tests r²SCAN-D3 lowered the potential's resting cells by 20 to 75 meV/atom, so the potential's structures are approximate.", "check_against_measurements": "None of these values has been checked against measurements.", "atoms_in_the_cell": {"Ge": 22, "Se": 59}, "shows_crystalline_order": false, "formation_energy_ev_per_atom": -0.14, "r2scan_gap_ev": 0.345, "r2scan_gap_without_tail_states_ev": 1.65, "hse06_gap_ev": 0.717, "hse06_gap_without_tail_states_ev": 2.223, "relaxation": {"converged": true, "steps": 15, "energy_change_ev": -1.607, "largest_force_left_ev_per_angstrom": 0.046}, "structure_from_the_learned_potential": {"cubic_cell_side_angstrom": 13.901, "positions_angstrom": {"Ge": [[10.542, 3.966, 11.096], [1.426, 3.022, 6.351], [13.834, 11.77, 7.528], [9.192, 11.504, 9.714], [13.112, 4.764, 8.507], [2.344, 0.904, 13.262], [0.745, 8.456, 6.766], [10.043, 8.781, 1.47], [9.623, 7.043, 4.886], [13.336, 8.696, 0.559], [6.925, 8.92, 9.085], [4.343, 5.944, 3.174], [3.312, 9.847, 8.346], [13.184, 0.561, 5.055], [7.141, 5.289, 10.46], [6.983, 13.075, 12.29], [13.254, 2.623, 12.104], [4.727, 3.611, 5.169], [12.054, 5.789, 6.405], [2.678, 9.021, 1.505], [4.748, 12.089, 1.133], [8.321, 11.872, 1.355]], "Se": [[6.93, 3.324, 6.093], [1.563, 4.555, 8.14], [4.671, 3.602, 2.8], [7.266, 10.188, 7.07], [13.74, 1.476, 7.155], [10.877, 1.159, 4.761], [7.002, 6.598, 8.453], [7.873, 9.57, 0.915], [4.959, 4.414, 10.879], [10.473, 7.443, 7.081], [12.84, 9.644, 7.717], [12.259, 2.758, 9.802], [4.433, 10.183, 2.565], [0.757, 8.353, 12.495], [4.164, 6.362, 11.882], [8.593, 9.444, 10.701], [0.148, 0.414, 12.44], [5.846, 1.246, 12.749], [6.492, 6.992, 2.799], [2.367, 3.174, 0.151], [4.314, 9.652, 6.213], [0.582, 9.865, 2.269], [0.043, 6.752, 5.286], [2.152, 9.636, 5.18], [9.417, 11.12, 7.373], [13.65, 12.15, 5.146], [1.133, 4.19, 12.303], [3.931, 0.756, 11.488], [4.905, 9.675, 10.094], [10.621, 0.435, 2.556], [0.608, 1.524, 3.317], [5.809, 6.833, 13.498], [3.888, 5.815, 5.514], [9.108, 12.985, 13.319], [2.738, 9.531, 13.074], [10.727, 6.323, 10.844], [5.409, 11.366, 12.87], [8.438, 3.283, 10.264], [2.021, 7.883, 8.667], [13.007, 6.475, 10.187], [12.734, 6.502, 1.361], [7.902, 6.483, 12.382], [2.112, 11.941, 8.545], [10.074, 12.086, 2.977], [10.417, 6.495, 0.912], [7.236, 6.964, 5.059], [11.258, 3.228, 13.236], [10.428, 9.039, 3.808], [3.497, 1.868, 6.188], [7.497, 13.178, 9.951], [12.304, 13.172, 8.771], [10.703, 4.965, 4.565], [2.758, 13.422, 1.286], [0.66, 3.741, 4.198], [6.54, 13.155, 2.279], [11.46, 9.998, 13.886], [7.619, 1.666, 4.696], [2.498, 6.642, 1.837], [11.432, 11.838, 10.517]]}}, "structure_relaxed_by_dft": {"cubic_cell_side_angstrom": 13.901, "positions_angstrom": {"Ge": [[10.493, 4.101, 10.944], [1.812, 2.944, 6.254], [13.808, 11.539, 7.536], [9.205, 11.557, 9.72], [13.219, 4.655, 8.303], [2.3, 0.904, 13.056], [0.964, 8.274, 6.744], [9.952, 8.916, 1.596], [9.759, 6.925, 4.759], [13.206, 8.576, 0.595], [6.943, 9.013, 9.043], [4.603, 5.945, 3.234], [3.328, 9.955, 8.385], [13.271, 0.506, 5.301], [6.964, 5.401, 10.478], [6.969, 13.253, 12.278], [13.241, 2.608, 11.848], [5.111, 3.621, 5.186], [12.1, 5.656, 6.255], [2.703, 8.994, 1.411], [4.684, 12.273, 1.046], [8.202, 12.177, 1.598]], "Se": [[7.223, 3.202, 6.144], [1.637, 4.436, 8.2], [5.143, 3.695, 2.775], [7.408, 10.173, 6.996], [0.311, 1.359, 7.28], [10.925, 1.034, 5.373], [6.894, 6.699, 8.477], [7.845, 9.862, 1.077], [4.808, 4.441, 10.824], [10.381, 7.078, 7.055], [12.908, 9.381, 7.503], [12.101, 2.821, 9.594], [4.344, 10.343, 2.43], [0.73, 8.005, 12.678], [4.028, 6.48, 11.677], [8.518, 9.532, 10.734], [0.122, 0.4, 12.134], [5.745, 1.394, 12.539], [6.408, 7.506, 3.035], [2.075, 3.085, 0.089], [4.299, 10.085, 6.24], [0.586, 9.593, 2.296], [0.136, 6.642, 5.257], [2.292, 9.452, 5.127], [9.48, 11.271, 7.396], [13.79, 12.101, 5.214], [1.127, 4.155, 12.125], [3.863, 0.779, 11.28], [4.997, 9.983, 10.033], [10.479, 0.671, 3.129], [0.492, 1.476, 3.45], [5.424, 6.555, 13.55], [4.038, 5.763, 5.531], [8.972, 13.309, 13.542], [2.538, 9.472, 12.986], [10.896, 6.411, 10.594], [5.509, 11.458, 12.893], [8.378, 3.472, 10.141], [2.379, 7.779, 8.56], [13.172, 6.365, 9.984], [12.365, 6.492, 1.405], [7.512, 6.751, 12.361], [1.9, 11.822, 8.833], [9.945, 12.253, 3.188], [10.083, 6.648, 0.858], [7.412, 6.736, 5.029], [11.187, 3.042, 12.975], [10.617, 8.976, 3.883], [3.926, 1.75, 6.054], [7.582, 13.293, 9.994], [12.191, 13.004, 8.572], [10.951, 4.866, 4.337], [2.564, 13.371, 1.037], [0.563, 3.668, 4.295], [6.284, 13.313, 2.47], [11.446, 10.069, 0.152], [6.747, 0.954, 5.732], [2.916, 6.59, 1.658], [11.42, 11.973, 10.537]]}}, "run_times": ["a learned potential's quench at 0.5 K/ps in LAMMPS, 4 melts to a run, 4 runs (400 atoms): 6,623 to 6,676 s each on 4 vCPUs (AMD EPYC).", "a learned potential's quench of 6 small cells in LAMMPS (81 atoms): 194 s on 4 vCPUs (AMD EPYC).", "r²SCAN-D3 relaxation, 6 runs (79 to 81 atoms): 305 to 1,055 s each on 16 vCPUs (Intel Xeon).", "r²SCAN-D3 single point, 6 runs (79 to 81 atoms): 25 to 58 s each on 16 vCPUs (Intel Xeon).", "HSE06 single point, 6 runs (79 to 81 atoms): 288 to 907 s each on 16 vCPUs (Intel Xeon)."]}